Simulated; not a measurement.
{"formula": "La3Pd4Ga7", "space_group": "C2/m", "property": "orbital make-up of the electronic states", "method": {"name": "r²SCAN, with Löwdin's projections of the states", "program": "our DFT code", "known_error": "In our tests on 61 crystals, our DFT code and VASP agreed within 0.05 eV on a centre and 1 point on a share nine times in ten, but another choice of orbitals often changes a share by 10 to 60% of itself, and typically moves a centre by 0.1 eV, or by 0.3 for an early metal's d and 0.7 for a metal's p."}, "notes": ["Our DFT code projects the states on free atoms' orbitals, made orthogonal by Löwdin's method, and our own script averages over energy, so counts and shares are approximate.", "A shell's centre is the mean energy of the middle 80% of its filled states, over all its element's atoms, and its marks are the means around their 10% and 90% points. Its count includes its share of the bonds, so a formally empty shell has one too.", "Energies are from the Fermi level, and states are counted down to −12 eV, or −17 for La 5d, Ga 4s and Ga 4p. A shell may have gaps between its marks, so its centre is a mean and needn't be a level. Weight in a distant band can pull a mark far out, and the centre too.", "Densities of states are of both spins, and are converged to about 5%, except beside narrow peaks and in dips. Those at the Fermi level are averaged over about 0.1 eV, so beside a steep edge they take in its tail.", "The rest of the states lies in shells that aren't named, such as most elements' outer s, or in no orbital, as between the atoms. Most metals' empty p shells aren't projected on, so their neighbours' counts and shares take in part of that weight.", "The d shell of La is wide enough to take in part of the neighbours' states, so its weight in the filled states and at the Fermi level can be too high.", "The f shell of La is empty in the free atom, so its count is mixed in from other states, and its weight in the filled states and at the Fermi level depends much on the projection."], "values": {"filled_shells": {"La 5d": {"electrons_per_atom": 2.2, "centre_eV": -2.65, "lower_mark_eV": -6.8, "upper_mark_eV": -0.3}, "La 4f": {"electrons_per_atom": 0.2, "centre_eV": -1.87, "lower_mark_eV": -4.7, "upper_mark_eV": -0.2}, "Pd 4d": {"electrons_per_atom": 9.2, "centre_eV": -3.46, "lower_mark_eV": -4.6, "upper_mark_eV": -2.2}, "Ga 4s": {"electrons_per_atom": 1.1, "centre_eV": -6.27, "lower_mark_eV": -8.6, "upper_mark_eV": -1.8}, "Ga 4p": {"electrons_per_atom": 2.0, "centre_eV": -2.84, "lower_mark_eV": -7.0, "upper_mark_eV": -0.5}}, "states_at_the_fermi_level_per_eV_per_atom": 0.45, "mean_states_per_eV_per_atom_in_ranges_from_the_fermi_level": {"−1.5 to 0 eV": 0.5, "−0.3 to 0 eV": 0.5, "0 to 0.3 eV": 0.45, "0 to 1.5 eV": 0.47}, "shares_at_the_fermi_level_percent": {"Ga 4p": 44, "La 5d": 31, "Pd 4d": 11, "Ga 4s": 5, "La 4f": 4, "the rest": 6}, "states_at_the_fermi_level_per_eV_per_atom_of_its_element": {"La 5d": 0.65, "La 4f": 0.084, "Pd 4d": 0.17, "Ga 4s": 0.043, "Ga 4p": 0.4}}, "structure": {"cell": {"a": 15.885, "b": 4.453, "c": 9.346, "beta": 123.55}, "sites": [["La", "2a", 0, 0, 0], ["La", "4i", 0.3088, 0, 0.306], ["Pd", "4i", 0.1236, 0, 0.8545], ["Pd", "4i", 0.3426, 0, 0.7098], ["Ga", "2c", 0, 0, 0.5], ["Ga", "4i", 0.1509, 0, 0.4256], ["Ga", "4i", 0.325, 0, 0.9707], ["Ga", "4i", 0.501, 0, 0.7132]], "relaxed_in": "r²SCAN", "starting_structure": "a guess, made by putting other elements into a known structure and scaling its cell"}, "ground_state": {"method": "r²SCAN", "program": "our DFT code", "energy_above_hull_meV_per_atom": 61, "magnetic_order": "none"}, "notes_on_the_results": {"notes": ["Within 1.5 eV of the Fermi level the density of states, per eV and atom and averaged over about 0.1 eV, is highest (0.59) at −0.90 eV. Within 1.5 eV of the Fermi level it is lowest (0.41) at +1.40 eV."]}, "run_times": {"this_property": ["Our DFT code, r²SCAN single point with density of states (14 atoms, 9×9×9 k-mesh, 16×16×16 k-mesh for the density of states): 6.2 min on 16 vCPUs (Intel Xeon)."]}}